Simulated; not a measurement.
{"series": "Pairs of Ga on a site of Si with a defect on a site of Si in SiGe ordered as zinc blende, at the charge 0", "what_changes": "the partner", "about": "These values are gathered from the members' own records, and the series may have further members that aren't given here. A pair of members is compared in the methods that have both. The methods disagree on it if two put it in opposite orders, each by more than any stated margin, and it's otherwise too close to tell if one is within that margin. Signs are counted likewise. A percentage is null where the mean size is within the margin. Agreement between methods doesn't show that they're right.", "quantities": [{"quantity": "the relaxation volume, in Å³", "methods_and_checks": ["Plane-wave PAW DFT, from supercells' stresses, with each method on its own lattice. Against measurements, and as a share of their mean size, HSE06 missed the volumes of 12 dopants in Si, Ge, GaAs and diamond by 20% on average, the pressure shifts of 16 levels in Si, Ge, GaAs and InP by 19%, and the traceless dipoles of 6 defects in Si and diamond by 26%, with every clear sign right. Most of those levels' shifts are largely the band's own. No other host was checked, and so no oxide or nitride."], "members": [{"member": "Sb on a site of Si", "HSE06": 16.5, "DD-r²SCAN": 16.1, "r²SCAN": 16.4}, {"member": "a vacancy of Si", "HSE06": -8.0, "DD-r²SCAN": -7.9, "r²SCAN": -8.7}], "agreement": {"margin": 0.7, "all methods": {"on_each_member's_sign": {"agree": 2, "disagree": 0}, "on_each_pair's_order": {"agree": 1, "disagree": 0}}, "DD-r²SCAN against HSE06": {"on_each_member's_sign": {"agree": 2, "disagree": 0}, "on_each_pair's_order": {"agree": 1, "disagree": 0}, "mean_difference": -0.15, "mean_absolute_difference_as_percent_of_the_mean_size": 2.0, "mean_absolute_difference_in_changes_between_members_as_percent_of_their_mean_size": 2.0}, "r²SCAN against HSE06": {"on_each_member's_sign": {"agree": 2, "disagree": 0}, "on_each_pair's_order": {"agree": 1, "disagree": 0}, "mean_difference": -0.4, "mean_absolute_difference_as_percent_of_the_mean_size": 3.3, "mean_absolute_difference_in_changes_between_members_as_percent_of_their_mean_size": 2.4}}}]}